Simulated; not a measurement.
{"formula": "NiMn3Cr8S16", "space_group": "R3m", "property": "magnetic ground state among collinear orders", "method": {"name": "r²SCAN", "program": "dft", "known_error": "On insulators without a U in our tests, it told rightly whether a magnet has a net moment or is an antiferromagnet in 124 of 135, missed measured ordered moments by 0.4 μB on average, and gave an order to 9 of 22 that really have none. Its competing phases and elements may have used any of our builds. Put on one zero, their energies agreed within 0.13 meV per atom in nine of ten, but about one magnetic run in fifty ended in another state."}, "notes": ["The moments are spins alone, and a site's is that within a sphere whose radius is about 0.4 of its atom's shortest bond.", "A label such as Mn1 counts that element's sites, in the structure's order.", "r²SCAN's large moments can open a gap in a chalcogenide or pnictide of Fe, Co or Ni that is really a metal, as FeSe is, though a real gap may also be over twice as wide."], "caution": "Some of these results are doubtful; see the notes after them.", "structure": {"cell": {"a": 7.082, "c": 35.065}, "sites": [["Ni", "3a", 0, 0, -0.0015], ["Mn", "3a", 0, 0, 0.1247], ["Mn", "3a", 0, 0, 0.4986], ["Mn", "3a", 0, 0, 0.6249], ["Cr", "3a", 0, 0, 0.3122], ["Cr", "3a", 0, 0, 0.8121], ["Cr", "9b", 0.1655, 0.8345, 0.8954], ["Cr", "9b", 0.1659, 0.8341, 0.3946], ["S", "3a", 0, 0, 0.1927], ["S", "3a", 0, 0, 0.4308], ["S", "3a", 0, 0, 0.6922], ["S", "3a", 0, 0, 0.933], ["S", "9b", 0.152, 0.848, 0.2685], ["S", "9b", 0.1519, 0.8481, 0.7683], ["S", "9b", 0.1759, 0.8241, 0.0219], ["S", "9b", 0.1811, 0.8189, 0.5222]], "relaxed_in": "r²SCAN", "starting_structure": "a guess, made by putting other elements into another crystal's structure, and relaxing or resizing it with learned potentials"}, "values": {"magnetic_order": "ferrimagnetic", "kind_of_order_is_decided_in_this_method": true, "net_moment_μB_per_formula_unit": 27.0, "magnetisation_T": 0.62, "site_moments_μB": {"Ni": -1.35, "Mn1": 4.11, "Mn2": -4.07, "Mn3": 4.1, "Cr1": 2.83, "Cr2": 2.78, "Cr3": 2.78, "Cr4": 2.79, "S1": -0.07, "S2": -0.07, "S3": -0.06, "S4": -0.08, "S5": -0.07, "S6": -0.06, "S7": -0.12, "S8": -0.07}, "list_of_orders": [{"order": "the ground state's order (spins opposed in none of the Cr2–Cr3 pairs at 3.58 Å, none of the Cr2–Cr4 pairs at 3.58 Å, all of the Cr3–Ni pairs at 4.14 Å and all of the Cr2–Mn2 pairs at 4.17 Å)", "energy_meV_per_magnetic_atom": -28}, {"order": "spins opposed in none of the Cr2–Cr3 pairs at 3.58 Å, none of the Cr2–Cr4 pairs at 3.58 Å, all of the Cr3–Ni pairs at 4.14 Å and none of the Cr2–Mn2 pairs at 4.17 Å", "energy_meV_per_magnetic_atom": -26}, {"order": "spins opposed in all of the Cr2–Cr3 pairs at 3.58 Å, none of the Cr2–Cr4 pairs at 3.58 Å, all of the Cr3–Ni pairs at 4.14 Å and all of the Cr2–Mn2 pairs at 4.17 Å", "energy_meV_per_magnetic_atom": -24}, {"order": "Cr opposed to Mn (spins opposed in none of the Cr2–Cr3 pairs at 3.58 Å, none of the Cr2–Cr4 pairs at 3.58 Å, all of the Cr3–Ni pairs at 4.14 Å and all of the Cr2–Mn2 pairs at 4.17 Å)", "energy_meV_per_magnetic_atom": -18.0}, {"order": "Mn opposed to Ni and Cr (spins opposed in none of the Cr2–Cr3 pairs at 3.58 Å, none of the Cr2–Cr4 pairs at 3.58 Å, none of the Cr3–Ni pairs at 4.14 Å and all of the Cr2–Mn2 pairs at 4.17 Å)", "energy_meV_per_magnetic_atom": -4.1}, {"order": "parallel spins", "energy_meV_per_magnetic_atom": 0}]}, "ground_state": {"method": "r²SCAN", "program": "dft", "energy_above_hull_meV_per_atom": 4}, "notes_on_the_results": {"notes": ["By their coarse meshes of k-points, the list's energies can be several meV off.", "Spins are parallel out to 3.60 Å, and opposed in all of the Cr3–Ni pairs at 4.15 Å and in all of the Cr1–Ni pairs at 4.15 Å.", "This is the lowest state found from 60 collinear starts. The list's distances and energies, per Ni or Mn or Cr atom, are from rougher runs with fewer k-points, on the structure relaxed from parallel spins. With the two compared states relaxed and with the full k-points, this state lies 30 meV per Ni or Mn or Cr atom below parallel spins. Started afresh on this state's own structure, with no atom moved, parallel spins lie 33 meV per Ni or Mn or Cr atom above it. The list leaves out further states, from −24 up. In the list, the states at −4.1 and 0 are metals."]}}